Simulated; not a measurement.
{"formula": "Sc3Pt3CuGe2", "space_group": "P-62m", "property": "plasma frequency and Fermi velocity", "method": {"name": "r²SCAN", "program": "The DFT code and BoltzTraP2 26.3.1", "known_error": "In our tests on 28 metals, its plasma frequencies missed the measured ones by 13% in the median and were mostly too high, most of all in the magnets Fe and FeSn, at 1.7 and 2.6 times the measured."}, "notes": ["BoltzTraP2 interpolated the bands from 288 irreducible k-points. The sums over the Fermi surface are at 300 K, without spin–orbit coupling. The plasma frequency is Drude's, unscreened. All electrons are taken to have one mean free path λ, which isn't calculated. Correlations that make electrons heavier are left out."], "structure": {"cell": {"a": 6.597, "c": 3.97}, "sites": [["Sc", "3f", 0.4062, 0, 0], ["Pt", "3g", 0.7547, 0, 0.5], ["Cu", "1a", 0, 0, 0], ["Ge", "2d", "1/3", "2/3", 0.5]], "relaxed_in": "r²SCAN", "starting_structure": "a guess, made by putting other elements into another crystal's structure, and relaxing or resizing it with learned potentials"}, "values": {"plasma_frequency_eV": 3.82, "rms_fermi_velocity_1e5_m_per_s": 4.69, "resistivity_times_mean_free_path_1e-16_ohm_m2": 16.6, "lowest_plasma_frequency_eV": 2.57, "highest_plasma_frequency_eV": 5.54, "resistivity_times_mean_free_path_along_best_axis_1e-16_ohm_m2": 8.24, "resistivity_times_mean_free_path_along_worst_axis_1e-16_ohm_m2": 33.7}, "ground_state": {"method": "r²SCAN", "program": "dft", "energy_above_hull_meV_per_atom": 22, "magnetic_order": "none"}, "notes_on_the_results": {"notes": ["The plasma frequency is 2.57 eV in the ab plane and 5.54 along c, with a root mean square of 3.82. On their own k-mesh, these sums have 0.42 states per eV and atom at the Fermi level.", "The resistivity times λ is 33.7 × 10⁻¹⁶ Ω m² in the ab plane and 8.24 along c, with a harmonic mean of 16.6."]}, "run_times": {"this_property": ["r²SCAN single point with band energies, 2 runs (9 atoms, 360 k-points): 20 s (bands at 56 k-points) and 33 s (bands at 126 k-points) on 4 vCPUs (AMD EPYC).", "r²SCAN single point with band energies, 3 runs (9 atoms, 360 k-points): from 22 s (bands at 320 k-points) to 26 s (bands at 288 k-points) on 16 vCPUs (AMD EPYC), summing to 73 s.", "BoltzTraP2, band interpolation and Boltzmann transport, 3 runs (9 atoms, 6 bands): from 3 s (288 irreducible k-points) to 5 s (126 irreducible k-points) on 4 vCPUs (AMD EPYC), summing to 13 s.", "Together these used 24 vCPU-minutes."]}}